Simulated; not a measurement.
{"series": "Paramagnetic pairs with N on a site of O in Hf₀.₅Zr₀.₅O₂ in hafnia's polar orthorhombic form, with Hf and Zr in alternate (001) planes, at the charge 0", "what_changes": "its partner (a small v is a vacancy)", "about": "These values are gathered from the members' own records, and the series may have further members that aren't given here. A pair of members is compared in the methods that have both. The methods disagree on it if two put it in opposite orders, each by more than any stated margin, and it's otherwise too close to tell if one is within that margin. Signs are counted likewise. A percentage is null where the mean size is within the margin. Agreement between methods doesn't show that they're right.", "quantities": [{"quantity": "the principal hyperfine coupling of ¹⁷⁷Hf, for the shell and along the axis where it's largest in HSE06, in MHz", "methods_and_checks": ["These are calculated by DFT in VASP, in HSE06, a dielectric-dependent PBE0, r²SCAN and PBEsol, all at HSE06's static structure, with no spin–orbit coupling. Even in the hybrids, a small isotropic part can be off by tens of per cent or more for that reason, as each record's tests on radicals show. Each cell has one k-point. For the same spin density a coupling goes as 1/S. Against measured couplings, HSE06's median error in size was 7% for nuclei other than transition-metal guests' own, which passed our check, and 39% for those, which missed it: d³ and d⁵ ions were too small, and the d⁷ and d⁸ ions of Co, Ni and Cu too large."], "members": [{"member": "C_O, S = 1/2", "note": "on site 3 of O's 4 kinds (2 Hf and 2 Zr at a mean 2.19 Å in the crystal) and site 4 of O's 4 kinds (2 Hf and 2 Zr at a mean 2.19 Å in the crystal); a small coupling of Zr is rough", "HSE06": 76.4, "DD-PBE0": 76.2, "r²SCAN": 67.9}, {"member": "Si_Hf, S = 1/2", "note": "on site 2 of O's 4 kinds (2 Hf and 1 Zr at a mean 2.11 Å in the crystal); a small coupling of Zr is rough; never the lowest charge", "HSE06": -22.4, "DD-PBE0": -21.4, "r²SCAN": -24.4, "PBEsol": -17.2}, {"member": "Sr_Hf, S = 1/2", "note": "on site 2 of O's 4 kinds (2 Hf and 1 Zr at a mean 2.11 Å in the crystal); a small coupling of Zr is rough", "HSE06": -16.7, "DD-PBE0": -16.1, "r²SCAN": -18.5, "PBEsol": -14.9}, {"member": "Ti_Hf, S = 1/2", "note": "on site 2 of O's 4 kinds (2 Hf and 1 Zr at a mean 2.11 Å in the crystal); a small coupling of Zr is rough; never the lowest charge", "HSE06": -16.2, "DD-PBE0": -15.6, "r²SCAN": -17.9, "PBEsol": -13.3}, {"member": "W_Hf, S = 1/2", "note": "on site 2 of O's 4 kinds (2 Hf and 1 Zr at a mean 2.11 Å in the crystal); a small coupling of Zr is rough; the PAW file's error in its metal's a is large", "HSE06": 4.6, "DD-PBE0": 4.7, "r²SCAN": 4.43, "PBEsol": 4.87}, {"member": "v_O, S = 1/2", "note": "on site 1 of O's 4 kinds (1 Hf and 2 Zr at a mean 2.11 Å in the crystal) and site 4 of O's 4 kinds (2 Hf and 2 Zr at a mean 2.19 Å in the crystal); a small coupling of Zr is rough", "HSE06": 68.9, "DD-PBE0": 70.4, "r²SCAN": 72.7}]}, {"quantity": "the principal hyperfine coupling of ¹⁷O, for the shell and along the axis where it's largest in HSE06, in MHz", "methods_and_checks": ["These are calculated by DFT in VASP, in HSE06, a dielectric-dependent PBE0, r²SCAN and PBEsol, all at HSE06's static structure, with no spin–orbit coupling. Even in the hybrids, a small isotropic part can be off by tens of per cent or more for that reason, as each record's tests on radicals show. Each cell has one k-point. For the same spin density a coupling goes as 1/S. Against measured couplings, HSE06's median error in size was 7% for nuclei other than transition-metal guests' own, which passed our check, and 39% for those, which missed it: d³ and d⁵ ions were too small, and the d⁷ and d⁸ ions of Co, Ni and Cu too large."], "members": [{"member": "C_O, S = 1/2", "note": "on site 3 of O's 4 kinds (2 Hf and 2 Zr at a mean 2.19 Å in the crystal) and site 4 of O's 4 kinds (2 Hf and 2 Zr at a mean 2.19 Å in the crystal); a small coupling of Zr is rough", "HSE06": -16.9, "DD-PBE0": -16.6, "r²SCAN": -19.3, "PBEsol": -14.5}, {"member": "Si_Hf, S = 1/2", "note": "on site 2 of O's 4 kinds (2 Hf and 1 Zr at a mean 2.11 Å in the crystal); a small coupling of Zr is rough; never the lowest charge", "HSE06": -58.1, "DD-PBE0": -58.3, "r²SCAN": -63.7, "PBEsol": -61.5}, {"member": "Sr_Hf, S = 1/2", "note": "on site 2 of O's 4 kinds (2 Hf and 1 Zr at a mean 2.11 Å in the crystal); a small coupling of Zr is rough", "HSE06": -69.9, "DD-PBE0": -68.7, "r²SCAN": -78.9, "PBEsol": -61.6}, {"member": "Ti_Hf, S = 1/2", "note": "on site 2 of O's 4 kinds (2 Hf and 1 Zr at a mean 2.11 Å in the crystal); a small coupling of Zr is rough; never the lowest charge", "HSE06": -31.4, "DD-PBE0": -31.2, "r²SCAN": -33.7, "PBEsol": -29.7}, {"member": "W_Hf, S = 1/2", "note": "on site 2 of O's 4 kinds (2 Hf and 1 Zr at a mean 2.11 Å in the crystal); a small coupling of Zr is rough; the PAW file's error in its metal's a is large", "HSE06": -26.0, "DD-PBE0": -26.1, "r²SCAN": -27.4, "PBEsol": -25.6}, {"member": "v_O, S = 1/2", "note": "on site 1 of O's 4 kinds (1 Hf and 2 Zr at a mean 2.11 Å in the crystal) and site 4 of O's 4 kinds (2 Hf and 2 Zr at a mean 2.19 Å in the crystal); a small coupling of Zr is rough", "HSE06": -20.4, "DD-PBE0": -20.2, "r²SCAN": -22.8, "PBEsol": -17.6}], "agreement": {"margin": 1.0, "all methods": {"on_each_member's_sign": {"agree": 6, "disagree": 0}, "on_each_pair's_order": {"agree": 14, "disagree": 0, "too_close_to_tell": 1}}, "DD-PBE0 against HSE06": {"on_each_member's_sign": {"agree": 6, "disagree": 0}, "on_each_pair's_order": {"agree": 15, "disagree": 0}, "mean_difference": 0.267, "mean_absolute_difference_as_percent_of_the_mean_size": 1.0, "mean_absolute_difference_in_changes_between_members_as_percent_of_their_mean_size": 2.1}, "r²SCAN against HSE06": {"on_each_member's_sign": {"agree": 6, "disagree": 0}, "on_each_pair's_order": {"agree": 15, "disagree": 0}, "mean_difference": -3.85, "mean_absolute_difference_as_percent_of_the_mean_size": 10.4, "mean_absolute_difference_in_changes_between_members_as_percent_of_their_mean_size": 12.5}, "PBEsol against HSE06": {"on_each_member's_sign": {"agree": 6, "disagree": 0}, "on_each_pair's_order": {"agree": 14, "disagree": 0, "too_close_to_tell": 1}, "mean_difference": 2.03, "mean_absolute_difference_as_percent_of_the_mean_size": 8.5, "mean_absolute_difference_in_changes_between_members_as_percent_of_their_mean_size": 17.3}}}, {"quantity": "the principal hyperfine coupling of ⁹¹Zr, for the shell and along the axis where it's largest in HSE06, in MHz", "methods_and_checks": ["These are calculated by DFT in VASP, in HSE06, a dielectric-dependent PBE0, r²SCAN and PBEsol, all at HSE06's static structure, with no spin–orbit coupling. Even in the hybrids, a small isotropic part can be off by tens of per cent or more for that reason, as each record's tests on radicals show. Each cell has one k-point. For the same spin density a coupling goes as 1/S. Against measured couplings, HSE06's median error in size was 7% for nuclei other than transition-metal guests' own, which passed our check, and 39% for those, which missed it: d³ and d⁵ ions were too small, and the d⁷ and d⁸ ions of Co, Ni and Cu too large."], "members": [{"member": "C_O, S = 1/2", "note": "on site 3 of O's 4 kinds (2 Hf and 2 Zr at a mean 2.19 Å in the crystal) and site 4 of O's 4 kinds (2 Hf and 2 Zr at a mean 2.19 Å in the crystal); a small coupling of Zr is rough", "HSE06": 9.4, "DD-PBE0": 9.32, "r²SCAN": 10.7, "PBEsol": 9.24}, {"member": "Si_Hf, S = 1/2", "note": "on site 2 of O's 4 kinds (2 Hf and 1 Zr at a mean 2.11 Å in the crystal); a small coupling of Zr is rough; never the lowest charge", "HSE06": 15.0, "DD-PBE0": 14.1, "r²SCAN": 15.5, "PBEsol": 12.8}, {"member": "Sr_Hf, S = 1/2", "note": "on site 2 of O's 4 kinds (2 Hf and 1 Zr at a mean 2.11 Å in the crystal); a small coupling of Zr is rough", "HSE06": 9.75, "DD-PBE0": 9.2, "r²SCAN": 10.4, "PBEsol": 8.48}, {"member": "Ti_Hf, S = 1/2", "note": "on site 2 of O's 4 kinds (2 Hf and 1 Zr at a mean 2.11 Å in the crystal); a small coupling of Zr is rough; never the lowest charge", "HSE06": 8.77, "DD-PBE0": 8.21, "r²SCAN": 9.36, "PBEsol": 6.1}, {"member": "W_Hf, S = 1/2", "note": "on site 2 of O's 4 kinds (2 Hf and 1 Zr at a mean 2.11 Å in the crystal); a small coupling of Zr is rough; the PAW file's error in its metal's a is large", "HSE06": -18.5, "DD-PBE0": -18.8, "r²SCAN": -16.6, "PBEsol": -21.2}, {"member": "v_O, S = 1/2", "note": "on site 1 of O's 4 kinds (1 Hf and 2 Zr at a mean 2.11 Å in the crystal) and site 4 of O's 4 kinds (2 Hf and 2 Zr at a mean 2.19 Å in the crystal); a small coupling of Zr is rough", "HSE06": -175.0, "DD-PBE0": -172.0, "r²SCAN": -166.0, "PBEsol": -170.0}], "agreement": {"margin": 1.0, "all methods": {"on_each_member's_sign": {"agree": 6, "disagree": 0}, "on_each_pair's_order": {"agree": 12, "disagree": 0, "too_close_to_tell": 3}}, "DD-PBE0 against HSE06": {"on_each_member's_sign": {"agree": 6, "disagree": 0}, "on_each_pair's_order": {"agree": 12, "disagree": 0, "too_close_to_tell": 3}, "mean_difference": 0.102, "mean_absolute_difference_as_percent_of_the_mean_size": 2.3, "mean_absolute_difference_in_changes_between_members_as_percent_of_their_mean_size": 2.0}, "r²SCAN against HSE06": {"on_each_member's_sign": {"agree": 6, "disagree": 0}, "on_each_pair's_order": {"agree": 12, "disagree": 0, "too_close_to_tell": 3}, "mean_difference": 2.32, "mean_absolute_difference_as_percent_of_the_mean_size": 5.9, "mean_absolute_difference_in_changes_between_members_as_percent_of_their_mean_size": 4.5}, "PBEsol against HSE06": {"on_each_member's_sign": {"agree": 6, "disagree": 0}, "on_each_pair's_order": {"agree": 12, "disagree": 0, "too_close_to_tell": 3}, "mean_difference": -0.667, "mean_absolute_difference_as_percent_of_the_mean_size": 5.9, "mean_absolute_difference_in_changes_between_members_as_percent_of_their_mean_size": 4.5}}}]}